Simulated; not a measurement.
{"series": "The 180° wall on (11-20), the armchair inversion boundary, in AlN alloyed with Sc, in arrangement 1", "what_changes": "the share of its Al that is replaced", "about": "These values are gathered from the members' own records, and the series may have further members that aren't given here. A pair of members is compared in the methods that have both. The methods disagree on it if two put it in opposite orders, each by more than any stated margin, and it's otherwise too close to tell if one is within that margin. Signs are counted likewise. A percentage is null where the mean size is within the margin. Agreement between methods doesn't show that they're right.", "quantities": [{"quantity": "the wall's energy, in mJ/m²", "methods_and_checks": ["Plane-wave PAW DFT at 0 K in the DFT code. The structures are r²SCAN+rVV10's, and the other methods are single points on those, scaled to their own lattices. No directly measured wall energy was found to check these against."], "members": [{"member": "4.2%", "r²SCAN+rVV10": 283.0, "r²SCAN": 269.0, "PBEsol": 278.0, "LDA": 292.0, "HSE06": 273.0}, {"member": "8.3%", "r²SCAN+rVV10": 268.0, "r²SCAN": 255.0, "PBEsol": 261.0, "LDA": 275.0, "HSE06": 257.0}, {"member": "12.5%", "r²SCAN+rVV10": 266.0, "r²SCAN": 254.0, "PBEsol": 256.0, "LDA": 269.0, "HSE06": 254.0}, {"member": "16.7%", "r²SCAN+rVV10": 260.0, "r²SCAN": 248.0, "PBEsol": 248.0, "LDA": 261.0, "HSE06": 248.0}, {"member": "20.8%", "r²SCAN+rVV10": 259.0, "r²SCAN": 247.0, "PBEsol": 245.0, "LDA": 258.0, "HSE06": 246.0}, {"member": "25.0%", "r²SCAN+rVV10": 250.0, "r²SCAN": 240.0, "PBEsol": 234.0, "LDA": 247.0, "HSE06": 237.0}, {"member": "29.2%", "r²SCAN+rVV10": 235.0, "r²SCAN": 225.0, "PBEsol": 219.0, "LDA": 230.0, "HSE06": 223.0}, {"member": "33.3%", "r²SCAN+rVV10": 224.0, "r²SCAN": 215.0, "PBEsol": 208.0, "LDA": 218.0, "HSE06": 213.0}, {"member": "37.5%", "r²SCAN+rVV10": 198.0, "r²SCAN": 191.0, "PBEsol": 183.0, "LDA": 192.0, "HSE06": 188.0}, {"member": "41.7%", "r²SCAN+rVV10": 182.0, "r²SCAN": 176.0, "PBEsol": 167.0, "LDA": 175.0, "HSE06": 172.0}, {"member": "45.8%", "r²SCAN+rVV10": 166.0, "r²SCAN": 161.0, "PBEsol": 152.0, "LDA": 159.0, "HSE06": 157.0}, {"member": "50.0%", "r²SCAN+rVV10": 125.0, "r²SCAN": 123.0, "PBEsol": 118.0, "LDA": 122.0, "HSE06": 119.0}], "agreement": {"margin": 10.0, "all methods": {"on_each_member's_sign": {"agree": 12, "disagree": 0}, "on_each_pair's_order": {"agree": 57, "disagree": 0, "too_close_to_tell": 9}}, "r²SCAN against r²SCAN+rVV10": {"on_each_member's_sign": {"agree": 12, "disagree": 0}, "on_each_pair's_order": {"agree": 57, "disagree": 0, "too_close_to_tell": 9}, "mean_difference": -9.33, "mean_absolute_difference_as_percent_of_the_mean_size": 4.1, "mean_absolute_difference_in_changes_between_members_as_percent_of_their_mean_size": 7.6}, "PBEsol against r²SCAN+rVV10": {"on_each_member's_sign": {"agree": 12, "disagree": 0}, "on_each_pair's_order": {"agree": 58, "disagree": 0, "too_close_to_tell": 8}, "mean_difference": -12.2, "mean_absolute_difference_as_percent_of_the_mean_size": 5.4, "mean_absolute_difference_in_changes_between_members_as_percent_of_their_mean_size": 8.1}, "LDA against r²SCAN+rVV10": {"on_each_member's_sign": {"agree": 12, "disagree": 0}, "on_each_pair's_order": {"agree": 58, "disagree": 0, "too_close_to_tell": 8}, "mean_difference": -1.5, "mean_absolute_difference_as_percent_of_the_mean_size": 2.1, "mean_absolute_difference_in_changes_between_members_as_percent_of_their_mean_size": 11.2}, "HSE06 against r²SCAN+rVV10": {"on_each_member's_sign": {"agree": 12, "disagree": 0}, "on_each_pair's_order": {"agree": 57, "disagree": 0, "too_close_to_tell": 9}, "mean_difference": -10.8, "mean_absolute_difference_as_percent_of_the_mean_size": 4.7, "mean_absolute_difference_in_changes_between_members_as_percent_of_their_mean_size": 3.9}}}, {"quantity": "the mean barrier to one step of the wall, in mJ/m²", "methods_and_checks": ["Plane-wave PAW DFT at 0 K in the DFT code. The structures are r²SCAN+rVV10's, and the other methods are single points on those, scaled to their own lattices. These barriers are for a periodic cell, and none has been checked against a measurement. In AlN eight defects' effects on one changed by 100% of their mean size, on average, in a cell of twice the area. The wall was held flat, so that all the rows of atoms in one plane reverse together. A wall that moves row by row meets lower barriers."], "members": [{"member": "4.2%", "r²SCAN+rVV10": 294.0, "r²SCAN": 294.0, "PBEsol": 267.0, "LDA": 281.0, "HSE06": 290.0}, {"member": "8.3%", "r²SCAN+rVV10": 280.0, "r²SCAN": 281.0, "PBEsol": 255.0, "LDA": 268.0, "HSE06": 277.0}, {"member": "12.5%", "r²SCAN+rVV10": 269.0, "r²SCAN": 270.0, "PBEsol": 243.0, "LDA": 256.0, "HSE06": 266.0}, {"member": "16.7%", "r²SCAN+rVV10": 249.0, "r²SCAN": 250.0, "PBEsol": 224.0, "LDA": 236.0, "HSE06": 246.0}, {"member": "20.8%", "r²SCAN+rVV10": 220.0, "r²SCAN": 221.0, "PBEsol": 200.0, "LDA": 210.0, "HSE06": 218.0}, {"member": "25.0%", "r²SCAN+rVV10": 197.0, "r²SCAN": 198.0, "PBEsol": 178.0, "LDA": 187.0, "HSE06": 195.0}, {"member": "29.2%", "r²SCAN+rVV10": 178.0, "r²SCAN": 179.0, "PBEsol": 160.0, "LDA": 169.0, "HSE06": 176.0}, {"member": "33.3%", "r²SCAN+rVV10": 158.0, "r²SCAN": 159.0, "PBEsol": 141.0, "LDA": 147.0, "HSE06": 156.0}, {"member": "37.5%", "r²SCAN+rVV10": 149.0, "r²SCAN": 150.0, "PBEsol": 132.0, "LDA": 138.0, "HSE06": 147.0}, {"member": "41.7%", "r²SCAN+rVV10": 139.0, "r²SCAN": 141.0, "PBEsol": 121.0, "LDA": 128.0, "HSE06": 136.0}, {"member": "45.8%", "r²SCAN+rVV10": 117.0, "r²SCAN": 119.0, "PBEsol": 101.0, "LDA": 106.0, "HSE06": 115.0}], "agreement": {"margin": 10.0, "all methods": {"on_each_member's_sign": {"agree": 11, "disagree": 0}, "on_each_pair's_order": {"agree": 53, "disagree": 0, "too_close_to_tell": 2}}, "r²SCAN against r²SCAN+rVV10": {"on_each_member's_sign": {"agree": 11, "disagree": 0}, "on_each_pair's_order": {"agree": 53, "disagree": 0, "too_close_to_tell": 2}, "mean_difference": 1.09, "mean_absolute_difference_as_percent_of_the_mean_size": 0.5, "mean_absolute_difference_in_changes_between_members_as_percent_of_their_mean_size": 0.7}, "PBEsol against r²SCAN+rVV10": {"on_each_member's_sign": {"agree": 11, "disagree": 0}, "on_each_pair's_order": {"agree": 53, "disagree": 0, "too_close_to_tell": 2}, "mean_difference": -20.7, "mean_absolute_difference_as_percent_of_the_mean_size": 10.1, "mean_absolute_difference_in_changes_between_members_as_percent_of_their_mean_size": 6.4}, "LDA against r²SCAN+rVV10": {"on_each_member's_sign": {"agree": 11, "disagree": 0}, "on_each_pair's_order": {"agree": 53, "disagree": 0, "too_close_to_tell": 2}, "mean_difference": -11.3, "mean_absolute_difference_as_percent_of_the_mean_size": 5.5, "mean_absolute_difference_in_changes_between_members_as_percent_of_their_mean_size": 2.1}, "HSE06 against r²SCAN+rVV10": {"on_each_member's_sign": {"agree": 11, "disagree": 0}, "on_each_pair's_order": {"agree": 53, "disagree": 0, "too_close_to_tell": 2}, "mean_difference": -2.55, "mean_absolute_difference_as_percent_of_the_mean_size": 1.2, "mean_absolute_difference_in_changes_between_members_as_percent_of_their_mean_size": 1.0}}}]}